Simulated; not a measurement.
{"formula": "BaZnSe2", "space_group": "Pmc2_1", "property": "Bader charges", "method": {"name": "r²SCAN+rVV10, with Bader's analysis of the density", "program": "our DFT code", "known_error": "In our tests on over 100 crystals, our DFT code's and VASP's mean charges of an element differed by 0.01 e in the median, and by about 0.3 e at most, in perchlorates, where our DFT code's match a calculation with all the electrons."}, "notes": ["Sites are numbered by element in the order of the structure's list, and are given only where an element's atoms differ by 0.05 e or more.", "A Bader charge is not an oxidation state: in a salt it's usually smaller, and in an alloy it also counts how the atoms share the space.", "Our own script averages the atoms' charges, and gives any maximum of the density on a bond between two like atoms of a non-metal or metalloid to those atoms.", "The remaining notes are on the crystal's structure and ground state.", "The gap in r²SCAN+rVV10 is typically 20 to 30% too narrow, by our tests."], "values": {"mean_charges_e": {"Ba": 1.45, "Zn": 0.77, "Se": -1.11}, "charges_of_unlike_sites_e": {"Se1": -1.03, "Se2": -1.12, "Se3": -1.14, "Se4": -1.16}, "mean_basin_volumes_Å3": {"Ba": 27.1, "Zn": 16.3, "Se": 35.8}}, "structure": {"cell": {"a": 4.268, "b": 14.459, "c": 7.458}, "sites": [["Ba", "2a", 0, 0.0986, 0], ["Ba", "2a", 0, 0.3903, 0.2719], ["Zn", "2b", 0.5, 0.1814, 0.5204], ["Zn", "2b", 0.5, 0.3855, 0.7269], ["Se", "2a", 0, 0.2925, 0.7023], ["Se", "2b", 0.5, 0.0479, 0.6883], ["Se", "2b", 0.5, 0.2268, 0.2229], ["Se", "2b", 0.5, 0.4842, -0.0015]], "relaxed_in": "r²SCAN+rVV10", "starting_structure": "a guess, made by putting other elements into another crystal's structure, and relaxing or resizing it with learned potentials"}, "ground_state": {"method": "r²SCAN+rVV10", "program": "our DFT code", "energy_above_hull_meV_per_atom": 94, "magnetic_order": "none"}, "run_times": {"this_property": ["Our DFT code, r²SCAN+rVV10 single point with Bader charges (16 atoms, 84 k-points): 12 s on 16 vCPUs (AMD EPYC)."]}}